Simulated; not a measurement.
{"formula": "ScSiTe3", "space_group": "P-31m", "property": "Bader charges", "method": {"name": "r²SCAN+rVV10, with Bader's analysis of the density", "program": "our DFT code", "known_error": "In our tests on over 100 crystals, our DFT code's and VASP's mean charges of an element differed by 0.01 e in the median, and by about 0.3 e at most, in perchlorates, where our DFT code's match a calculation with all the electrons."}, "notes": ["A Bader charge is not an oxidation state: in a salt it's usually smaller, and in an alloy it also counts how the atoms share the space.", "Our own script averages the atoms' charges, and gives any maximum of the density on a bond between two like atoms of a non-metal or metalloid to those atoms.", "The values leave out spin–orbit coupling.", "The remaining notes are on the crystal's structure and ground state.", "Without spin–orbit coupling, a narrow gap in r²SCAN+rVV10 of a compound of Sb, Te, Hg or Tl can be too wide as well as too narrow.", "With spin–orbit coupling a gap in r²SCAN+rVV10 is usually too narrow, so it needn't be nearer the real one than the gap without."], "structure": {"cell": {"a": 7.023, "c": 7.161}, "sites": [["Sc", "2c", "1/3", "2/3", 0], ["Si", "2e", 0, 0, 0.1596], ["Te", "6k", 0.3433, 0, 0.2591]], "relaxed_in": "r²SCAN+rVV10", "starting_structure": "a guess, made by putting other elements into another crystal's structure, and relaxing or resizing it with learned potentials"}, "values": {"mean_charges_e": {"Sc": 1.69, "Si": 0.72, "Te": -0.8}, "mean_basin_volumes_Å3": {"Sc": 12.1, "Si": 15.9, "Te": 41.7}}, "ground_state": {"method": "r²SCAN+rVV10", "program": "our DFT code", "energy_above_hull_meV_per_atom": 0, "magnetic_order": "none"}, "run_times": {"this_property": ["Our DFT code, r²SCAN+rVV10 single point with Bader charges (10 atoms, 150 k-points): 33 s on 4 vCPUs (Intel Xeon)."]}}